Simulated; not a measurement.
{"formula": "LaCm3O4Cl4", "space_group": "Amm2", "property": "orbital make-up of the electronic states", "method": {"name": "r²SCAN, with Löwdin's projections of the states", "program": "our DFT code", "known_error": "In our tests on 61 crystals, our DFT code and VASP agreed within 0.05 eV on a centre and 1 point on a share nine times in ten, but another choice of orbitals often changes a share by 10 to 60% of itself, and typically moves a centre by 0.1 eV, or by 0.3 for an early metal's d and 0.7 for a metal's p."}, "notes": ["Our DFT code projects the states on free atoms' orbitals, made orthogonal by Löwdin's method, and our own script averages over energy, so counts and shares are approximate.", "A shell's centre is the mean energy of the middle 80% of its filled states, over all its element's atoms, and its marks are the means around their 10% and 90% points. Its count includes its share of the bonds, so a formally empty shell has one too.", "What a shell has below the lowest energy that is counted, as in the 2s bands of N, O and F, is left out, so its count can be short.", "Energies are from the valence-band top, and states are counted down to −12 eV. A shell may have gaps between its marks, so its centre is a mean and needn't be a level. Weight in a distant band can pull a mark far out, and the centre too.", "In reality the 5f states of Cm are much changed by spin–orbit coupling and by correlation, which are left out, so their figures are only a rough guide.", "The shares of the highest filled and the lowest empty state are means over any states that are degenerate with them. Those within 0.3 eV can differ, since a flatter band nearby can outweigh that state.", "The rest of the states lies in shells that aren't named, such as most elements' outer s, or in no orbital, as between the atoms. Most metals' empty p shells aren't projected on, so their neighbours' counts and shares take in part of that weight.", "The d shells of La and Cm are wide enough to take in part of the neighbours' states, so their weight in the filled states can be too high.", "The f shell of La is empty in the free atom, so its count is mixed in from other states, and its weight in the filled states depends much on the projection.", "r²SCAN puts the empty f levels of La too low, so their share of the lowest empty states can be too high.", "The remaining notes are on the crystal's structure and ground state.", "Nearly all the compounds of Cm from which the hull is built are copies of like elements' compounds, so a missing competing phase is likelier than usual.", "The gap in r²SCAN is typically 20 to 30% too narrow, by our tests.", "With spin–orbit coupling a gap in r²SCAN is usually too narrow, so it needn't be nearer the real one than the gap without.", "r²SCAN can choose the wrong magnetic order, or give one to a crystal that really has none."], "structure": {"cell": {"a": 4.023, "b": 8.037, "c": 13.722}, "sites": [["La", "2a", 0, 0, 0], ["Cm", "2a", 0, 0, 0.4953], ["Cm", "4e", 0.5, 0.2501, 0.8231], ["O", "2b", 0.5, 0, 0.4096], ["O", "2b", 0.5, 0, 0.9084], ["O", "4d", 0, 0.2466, 0.4089], ["Cl", "2a", 0, 0, 0.2267], ["Cl", "2a", 0, 0, 0.7259], ["Cl", "4e", 0.5, 0.2458, 0.5958]], "relaxed_in": "r²SCAN", "starting_structure": "a guess, made by putting other elements into another crystal's structure, with its cell estimated from like compounds, by learned potentials and a fit to DFT's volumes"}, "values": {"filled_shells": {"La 5d": {"electrons_per_atom": 1.2, "centre_eV": -2.89, "lower_mark_eV": -4.1, "upper_mark_eV": -1.4}, "La 4f": {"electrons_per_atom": 0.2, "centre_eV": -1.9, "lower_mark_eV": -3.3, "upper_mark_eV": -0.5}, "Cm 6d": {"electrons_per_atom": 1.2, "centre_eV": -2.89, "lower_mark_eV": -4.1, "upper_mark_eV": -1.1}, "Cm 5f": {"electrons_per_atom": 7.1, "centre_eV": -0.99, "lower_mark_eV": -2.2, "upper_mark_eV": -0.4}, "O 2p": {"electrons_per_atom": 4.8, "centre_eV": -2.2, "lower_mark_eV": -3.5, "upper_mark_eV": -0.5}, "Cl 3p": {"electrons_per_atom": 5.4, "centre_eV": -2.69, "lower_mark_eV": -4.0, "upper_mark_eV": -1.4}}, "shares_within_0.3_eV_of_the_valence_band_top_percent": {"Cm 5f": 55, "O 2p": 34, "Cl 3p": 4, "Cm 6d": 4, "the rest": 1}, "shares_within_0.3_eV_of_the_conduction_band_bottom_percent": {"Cm 5f": 83, "Cm 6d": 7, "La 4f": 3, "La 5d": 2, "Cl 3p": 1, "the rest": 3}, "shares_of_the_highest_filled_state_percent": {"Cm 5f": 56, "O 2p": 34, "Cm 6d": 7, "Cl 3p": 2, "the rest": 1}, "shares_of_the_lowest_empty_state_percent": {"Cm 5f": 53, "Cm 6d": 19, "La 4f": 9, "La 5d": 9, "the rest": 9}}, "ground_state": {"method": "r²SCAN", "program": "our DFT code", "energy_above_hull_meV_per_atom": 4, "magnetic_order": "antiferromagnetic"}, "run_times": {"this_property": ["Our DFT code, r²SCAN single point with density of states (24 atoms, 72 k-points, 392-point k-mesh for the density of states, spin-polarised): 5.0 min on 16 vCPUs (Intel Xeon)."]}}